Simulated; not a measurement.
{"reaction": "W(CO)5 + CH4 → WH(CH3)(CO)5", "what": "Oxidative addition in the gas: the metal inserts into the C–H bond of CH4.", "about": "One reaction of two uncharged molecules in the gas. The first is a precursor for atomic layer or chemical vapour deposition, a fragment of one or the product of its earlier exchanges, and the other a co-reactant, etchant, by-product or radical that it may meet. Such reactions run where doses overlap, and are only analogues of those on a surface. The reaction was listed by rule, so the same pair may react faster in another way, and its molecules may never have been made. Each is taken as a monomer, though some, such as BH3 and many of Al's, dimerise. Formulas show which atoms are joined, and no multiple bonds.", "method": {"program": "PySCF 2.15.1, in Gaussian basis sets with density fitting. Elements beyond Kr have scalar-relativistic core potentials, and lighter ones no relativity.", "search": "The learned potential OrbMol-v2 searched each molecule's shapes, conformers and spins. It sought the path from random guesses with the bonds half made, and by drawing the free molecules together, and followed each saddle down on both sides. Isomers of one complex are taken to interconvert freely.", "structures": "The lowest few forms of each molecule and the lowest path's saddles were relaxed in ωB97X-D3(BJ), in def2-TZVP with def2-SVP on C and H. So were that path's intermediates, and the reactants' complex and the deepest one where the potential binds them by over 34 kJ/mol, in one whole spin. That functional also gave the harmonic vibrations (by finite differences), the dipoles, the Mayer bond orders and the Hirshfeld charges, whose free atoms are spherical, spin-restricted Hartree–Fock ones.", "energies": "Single points on those structures in def2-TZVPD, with no counterpoise correction. ωB97M-V is the main method, and each molecule has the spin that is lowest in it. Open shells are unrestricted, and so is a singlet saddle, pair's complex or molecule with a partly filled d shell, where ωB97X-D3(BJ) finds that lower. Those states were tested for stability only in that functional, from which the others start. The d⁰ molecules of Cr, Ru and Os were tested too, unless a doubt says otherwise, but are taken as open shells only where all four functionals prefer that by 8 kJ/mol or more, since exact exchange favours it. Other singlet molecules are restricted and untested. r²SCAN has no exact exchange, and usually puts barriers too low. Spin–orbit coupling is left out, but for the levels of free O, OH and halogen atoms, which are from separate first-order PBE0 runs in our DFT code.", "CCSD(T)": "On restricted Hartree–Fock orbitals with a frozen core, in def2-TZVPP, plus MP2's change on going to def2-QZVPP. It isn't extrapolated to a complete basis. Transition metals' outer s and p shells, and the d shells of Ga to Br and In to I, are correlated in these valence bases with no counterpoise correction, which overbinds their saddles and complexes (by up to 26 kJ/mol, or 39%, in a few tests in MP2).", "thermal_terms": "Ideal gases at 1 bar, of rigid rotors with unscaled harmonic vibrations, each in one conformer. The entropy of modes under about 100 cm⁻¹ is damped by Grimme's formula. All the methods share these terms.", "rates": "Transition-state theory from the free reactants over each saddle, with Eckart's tunnelling. That is in series with their meeting, as hard spheres 5 Å across, and with the products' parting, by detailed balance with such a meeting (or for a single product, with its falling apart at kT/h). They're forward rates, in the limit of high pressure, with any complex in a steady state. An error of 10 kJ/mol changes one eightfold at 300 °C. The shared entropies' error can be tenfold too, and isn't in the spread."}, "known_errors": ["Against measurements on small molecules, ωB97M-V missed three of our five marks. Its reaction enthalpies are off by 7 kJ/mol on average (8%) in 27 cases with no transition metal, which passed, and by 20 (24%) in 14 with one, which missed. Its 16 rates of abstraction are off threefold on average, which passed. Its 12 other rates are off twentyfold, and their changes between like cases by 106%, which missed. The worst are its only two of transition metals: Ti(NMe2)4 with NH3 is ten million times too slow, for no known reason, and Fe(CO)4 with H2, which changes spin, 20,000 times too fast. Its 20 activation energies are off by 7 kJ/mol (42%), which missed. In that order CCSD(T), which lacks that Ti case, is off by 6%, 16%, elevenfold, eightfold and 21%. Four more cases have no calculated rate. Nearly all the rates are of silanes and germanes, and none is of Mo, W, Ru, Rh or Ir, nor of an exchange between centres, a silylation, an addition to an oxo or a transfer of O.", "In 47 random cases with a rate, most of them small, a separate search from other random starts gave one over ten times higher in 1 (2%), by 300,000 times, and over ten times lower in 2.", "DFT refines only the potential's lowest saddle for a stage, unless that fails. "], "molecules": {"W(CO)5": {"spin": "singlet", "charges_e": ["W +0.13"], "dipole_D": 3.02, "symmetry_number": 4}, "CH4": {"spin": "singlet", "reacting_bonds": ["C–H 1.10 Å, order 1.00"], "dipole_D": 0.0, "symmetry_number": 12}, "WH(CH3)(CO)5": {"spin": "singlet", "reacting_bonds": ["W–C 2.30 Å, order 0.87", "W–H 1.74 Å, order 0.69"], "charges_e": ["W +0.07"], "dipole_D": 0.37, "symmetry_number": 1}}, "the_parted_bond_in_the_product": "C–H 3.84 Å, order 0.00", "reaction_enthalpy_at_298_K_kJ_mol": {"ωB97M-V": 27.6, "PW6B95-D3(BJ)": 59.2, "PBE0-D3(BJ)": 52.4, "r²SCAN-D4": 60.4, "CCSD(T)": 36.8, "range": "32.8 kJ/mol, 69% of their mean size", "signs": "agree"}, "of_which_zero_point_kJ_mol": -3.6, "reaction_entropy_at_298_K_J_mol_K": -125.1, "ωB97M-V_reaction_free_energy_at_1_bar_kJ_mol": {"100 °C": 74.4, "200 °C": 86.8, "300 °C": 98.9, "400 °C": 110.7}, "paths": [{"whole_spin": "singlet", "tries": 176, "path": "The lowest found. A lower one may exist.", "stages": [{"saddle_between": "the reactants' complex and the product, by descents on the potential, whose saddle is like this one", "imaginary_mode_cm-1": "730i", "enthalpy_over_the_free_reactants_at_298_K_kJ_mol": {"ωB97M-V": 65.2, "PW6B95-D3(BJ)": 84.9, "PBE0-D3(BJ)": 78.1, "r²SCAN-D4": 82.3, "CCSD(T)": 66.0, "range": "19.7 kJ/mol, 26% of their mean size", "signs": "agree"}, "of_which_zero_point_kJ_mol": -5.5, "entropy_at_298_K_J_mol_K": -125.3, "parting": ["C–H 1.78 Å, order 0.20"], "forming": ["W–C 2.37 Å, order 0.73", "W–H 1.72 Å, order 0.61"], "charge_on_the_first_reactants_atoms_e": 0.06, "structure_Å": "W 0.00 0.00 0.00; C -0.25 -1.27 1.61; O -0.35 -2.00 2.48; C 0.44 1.01 -1.74; O 0.71 1.53 -2.72; C -1.11 1.53 0.82; O -1.70 2.39 1.29; C -1.82 -0.63 -0.85; O -2.79 -0.98 -1.33; C 1.56 0.92 0.94; O 2.44 1.43 1.46; C 0.63 -1.98 -1.12; H 1.54 -0.74 -0.23; H 0.85 -1.76 -2.18; H -0.26 -2.64 -1.08; H 1.46 -2.57 -0.72"}], "lowest_complexes_found": [{"what": "an intermediate with both the old and the new bonds, off the path that was found", "enthalpy_over_the_free_reactants_at_298_K_kJ_mol": {"ωB97M-V": -40.1, "PW6B95-D3(BJ)": -38.4, "PBE0-D3(BJ)": -41.1, "r²SCAN-D4": -39.1, "range": "2.7 kJ/mol, 7% of their mean size", "signs": "agree"}, "entropy_at_298_K_J_mol_K": -111.4, "parting": ["C–H 1.12 Å, order 0.88"], "forming": ["W–C 2.76 Å, order 0.20", "W–H 2.19 Å, order 0.11"], "charge_on_the_first_reactants_atoms_e": -0.11}]}], "rates": {"°C": [100, 200, 300, 400], "log10_rate_constant_cm3_per_molecule_and_s": {"ωB97M-V": [-22.0, -19.9, -18.6, -17.6], "PW6B95-D3(BJ)": [-24.7, -22.1, -20.4, -19.1], "PBE0-D3(BJ)": [-23.8, -21.4, -19.7, -18.6], "r²SCAN-D4": [-24.4, -21.8, -20.1, -18.9], "CCSD(T)": [-22.1, -20.0, -18.6, -17.6], "range": [2.7, 2.2, 1.8, 1.5]}, "ωB97M-V_log10_chance_per_collision": [-12.7, -10.7, -9.4, -8.5], "ωB97M-V_limited_at_300_°C_by": "a saddle", "ωB97M-V_tunnelling_factor_at_the_highest_saddle": [1.4, 1.2, 1.2, 1.1]}, "doubts": ["A single product has to lose its energy in collisions, so at a reactor's low pressure the rate can be far lower, or the product may fall apart in another way.", "Some of these results are doubtful; see the notes after them."], "notes_on_the_results": {"doubts": ["The product's values are for its lowest isomer, whose new ligands are 144° apart. The path may end in a higher isomer that has them side by side, and no way between the two was sought."]}, "run_times": ["search over shapes, conformers and spins, with the learned potential OrbMol-v2, 3 runs (5 to 16 atoms): 9 to 94 s each on 4 vCPUs (AMD EPYC, Intel Xeon).", "ωB97X-D3(BJ) relaxations and vibrations, and single points in four functionals, in PySCF (11 atoms): 1,196 s on 8 vCPUs (AMD EPYC).", "ωB97X-D3(BJ) relaxations and vibrations, and single points in four functionals, in PySCF (5 atoms): 15 s on 4 vCPUs (AMD EPYC).", "ωB97X-D3(BJ) relaxations and vibrations, and single points in four functionals, in PySCF (16 atoms): 2,525 s on 16 vCPUs (Intel Xeon).", "search for a reaction's path, with the learned potential OrbMol-v2, 2 runs (16 atoms): 485 to 628 s each on 16 vCPUs (AMD EPYC).", "ωB97X-D3(BJ) saddle search and vibrations, and single points in four functionals, in PySCF (16 atoms): 1,298 s on 16 vCPUs (AMD EPYC).", "ωB97X-D3(BJ) relaxation of a complex, its vibrations, and single points in four functionals, in PySCF (16 atoms): 2,219 s on 16 vCPUs (AMD EPYC).", "CCSD(T) in a triple-zeta basis, and MP2 in that and a quadruple-zeta one, in PySCF, 3 runs (11 to 16 atoms): 2,952 to 11,506 s each on 32 vCPUs (AMD EPYC, Intel Xeon).", "CCSD(T) in a triple-zeta basis, and MP2 in that and a quadruple-zeta one, in PySCF (5 atoms): 7 s on 4 vCPUs (AMD EPYC)."]}